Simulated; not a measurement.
{"series": "Au in place of Al at the dislocations of Al", "what_changes": "the dislocation", "about": "These values are gathered from the members' own records, and the series may have further members that aren't given here. A pair of members is compared in the methods that have both. The methods disagree on it if two put it in opposite orders, each by more than any stated margin, and it's otherwise too close to tell if one is within that margin. Signs are counted likewise. A percentage is null where the mean size is within the margin. Agreement between methods doesn't show that they're right.", "quantities": [{"quantity": "the binding energy at the best place found, in eV (positive for attraction)", "methods_and_checks": ["Plane-wave PAW DFT, on periodic arrays of dislocations 1 to 4 nm apart. PBEsol relaxed the structures, or RPBE those of Fe, Co and Ni, and the other methods are single points. This kind of calculation narrowly missed its check against measurements. r²SCAN gave 9 of 13 bindings within a factor of 1.5 (median error 18%), while H in Al, N in Fe, O in Ta and Ag in Al were 36 to 70% too weak. Differences between like cases had 13 of 16 signs right, but a median error of 53%, where 50% was allowed. That covers only the hosts Al, Fe, Ni, Cu, Ag, Ta and W."], "members": [{"member": "1/2⟨110⟩ 60° dislocation", "PBEsol": 0.14, "r²SCAN": 0.14, "RPBE": 0.13}, {"member": "1/2⟨110⟩ edge dislocation", "PBEsol": 0.14, "r²SCAN": 0.14, "RPBE": 0.12}], "agreement": {"margin": 0.03, "all methods": {"on_each_member's_sign": {"agree": 2, "disagree": 0}, "on_each_pair's_order": {"agree": 0, "disagree": 0, "too_close_to_tell": 1}}, "r²SCAN against PBEsol": {"on_each_member's_sign": {"agree": 2, "disagree": 0}, "on_each_pair's_order": {"agree": 0, "disagree": 0, "too_close_to_tell": 1}, "mean_difference": 0.0, "mean_absolute_difference_as_percent_of_the_mean_size": 0.0, "mean_absolute_difference_in_changes_between_members_as_percent_of_their_mean_size": null}, "RPBE against PBEsol": {"on_each_member's_sign": {"agree": 2, "disagree": 0}, "on_each_pair's_order": {"agree": 0, "disagree": 0, "too_close_to_tell": 1}, "mean_difference": -0.015, "mean_absolute_difference_as_percent_of_the_mean_size": 10.7, "mean_absolute_difference_in_changes_between_members_as_percent_of_their_mean_size": null}}}]}